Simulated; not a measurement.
{"series": "Paramagnetic pairs with Hf on a site of Al in wurtzite AlN, at the charge +1", "what_changes": "its partner (a small v is a vacancy)", "about": "These values are gathered from the members' own records, and the series may have further members that aren't given here. A pair of members is compared in the methods that have both. The methods disagree on it if two put it in opposite orders, each by more than any stated margin, and it's otherwise too close to tell if one is within that margin. Signs are counted likewise. A percentage is null where the mean size is within the margin. Agreement between methods doesn't show that they're right.", "quantities": [{"quantity": "the principal hyperfine coupling of ²⁷Al, for the shell and along the axis where it's largest in HSE06, in MHz", "methods_and_checks": ["These are calculated by DFT in VASP, in HSE06, a dielectric-dependent PBE0, r²SCAN and PBEsol, all at HSE06's static structure, with no spin–orbit coupling. Even in the hybrids, a small isotropic part can be off by tens of per cent or more for that reason, as each record's tests on radicals show. Each cell has one k-point. For the same spin density a coupling goes as 1/S. Against measured couplings, HSE06's median error in size was 7% for nuclei other than transition-metal guests' own, which passed our check, and 39% for those, which missed it: d³ and d⁵ ions were too small, and the d⁷ and d⁸ ions of Co, Ni and Cu too large."], "members": [{"member": "Be_Al, S = 1/2", "HSE06": -29.5, "DD-PBE0": -29.3, "r²SCAN": -29.2, "PBEsol": -22.3}, {"member": "C_N, S = 1/2", "HSE06": -25.9, "DD-PBE0": -25.8, "r²SCAN": -26.6, "PBEsol": -19.9}, {"member": "Ca_Al, S = 1/2", "HSE06": -29.7, "DD-PBE0": -29.6, "r²SCAN": -27.3, "PBEsol": -19.6}, {"member": "Ge_Al, S = 1/2", "note": "never the lowest charge. In PBEsol this coupling differs between the one k-point and a mesh by 20% of the larger.", "HSE06": 32.4, "DD-PBE0": 32.7, "r²SCAN": 33.6, "PBEsol": 36.5}, {"member": "H_i, S = 1/2", "note": "never the lowest charge. In PBEsol this coupling differs between the one k-point and a mesh by 12% of the larger.", "HSE06": 31.6, "DD-PBE0": 32.0, "r²SCAN": 34.2, "PBEsol": 34.0}, {"member": "Hf_Al, S = 1/2", "note": "In PBEsol this coupling differs between the one k-point and a mesh by 20% of the larger.", "HSE06": 17.6, "DD-PBE0": 17.8, "r²SCAN": 18.0, "PBEsol": 20.9}, {"member": "Li_Al, S = 1", "HSE06": -15.0, "DD-PBE0": -14.9, "r²SCAN": -14.7, "PBEsol": -11.6}, {"member": "Mg_Al, S = 1/2", "HSE06": -28.6, "DD-PBE0": -28.4, "r²SCAN": -24.4, "PBEsol": -16.4}, {"member": "N_i, S = 1/2", "HSE06": 71.6, "DD-PBE0": 72.3, "r²SCAN": 73.0, "PBEsol": 73.8}, {"member": "O_N, S = 1/2", "HSE06": 113.0, "DD-PBE0": 114.0, "r²SCAN": 119.0, "PBEsol": 124.0}, {"member": "S_N, S = 1/2", "HSE06": 49.8, "DD-PBE0": 50.2, "r²SCAN": 56.1, "PBEsol": 52.9}, {"member": "Si_Al, S = 1/2", "note": "its one k-point may be rough. In PBEsol this coupling differs between the one k-point and a mesh by 16% of the larger.", "HSE06": 38.7, "DD-PBE0": 39.1, "r²SCAN": 41.1, "PBEsol": 47.6}, {"member": "Ti_Al, S = 1/2", "note": "the PAW file's error in its metal's a is large", "HSE06": 25.4, "DD-PBE0": 25.8, "r²SCAN": 27.9, "PBEsol": 30.9}, {"member": "Zn_Al, S = 1/2", "HSE06": -26.1, "DD-PBE0": -25.9, "r²SCAN": -23.2, "PBEsol": -16.4}, {"member": "Zr_Al, S = 1/2", "note": "a small coupling of Zr is rough; the PAW file's error in its metal's a is large. In PBEsol this coupling differs between the one k-point and a mesh by 18% of the larger.", "HSE06": 17.5, "DD-PBE0": 17.7, "r²SCAN": 18.0, "PBEsol": 20.5}, {"member": "v_Al, S = 3/2", "note": "another state is close", "HSE06": -10.2, "DD-PBE0": -10.1, "r²SCAN": -10.3, "PBEsol": -8.92}, {"member": "v_N, S = 1/2", "HSE06": 170.0, "DD-PBE0": 171.0, "r²SCAN": 184.0, "PBEsol": 167.0}], "agreement": {"margin": 1.0, "all methods": {"on_each_member's_sign": {"agree": 17, "disagree": 0}, "on_each_pair's_order": {"agree": 128, "disagree": 1, "too_close_to_tell": 7}}, "DD-PBE0 against HSE06": {"on_each_member's_sign": {"agree": 17, "disagree": 0}, "on_each_pair's_order": {"agree": 131, "disagree": 0, "too_close_to_tell": 5}, "mean_difference": 0.353, "mean_absolute_difference_as_percent_of_the_mean_size": 0.8, "mean_absolute_difference_in_changes_between_members_as_percent_of_their_mean_size": 0.5}, "r²SCAN against HSE06": {"on_each_member's_sign": {"agree": 17, "disagree": 0}, "on_each_pair's_order": {"agree": 129, "disagree": 1, "too_close_to_tell": 6}, "mean_difference": 2.74, "mean_absolute_difference_as_percent_of_the_mean_size": 6.6, "mean_absolute_difference_in_changes_between_members_as_percent_of_their_mean_size": 5.8}, "PBEsol against HSE06": {"on_each_member's_sign": {"agree": 17, "disagree": 0}, "on_each_pair's_order": {"agree": 128, "disagree": 1, "too_close_to_tell": 7}, "mean_difference": 5.32, "mean_absolute_difference_as_percent_of_the_mean_size": 13.2, "mean_absolute_difference_in_changes_between_members_as_percent_of_their_mean_size": 7.8}}}, {"quantity": "the principal hyperfine coupling of ¹⁴N, for the shell and along the axis where it's largest in HSE06, in MHz", "methods_and_checks": ["These are calculated by DFT in VASP, in HSE06, a dielectric-dependent PBE0, r²SCAN and PBEsol, all at HSE06's static structure, with no spin–orbit coupling. Even in the hybrids, a small isotropic part can be off by tens of per cent or more for that reason, as each record's tests on radicals show. Each cell has one k-point. For the same spin density a coupling goes as 1/S. Against measured couplings, HSE06's median error in size was 7% for nuclei other than transition-metal guests' own, which passed our check, and 39% for those, which missed it: d³ and d⁵ ions were too small, and the d⁷ and d⁸ ions of Co, Ni and Cu too large."], "members": [{"member": "Be_Al, S = 1/2", "HSE06": 93.7, "DD-PBE0": 93.0, "r²SCAN": 112.0, "PBEsol": 71.5}, {"member": "C_N, S = 1/2", "HSE06": 11.2, "DD-PBE0": 11.1, "r²SCAN": 12.8, "PBEsol": 10.7}, {"member": "Ca_Al, S = 1/2", "HSE06": 96.1, "DD-PBE0": 95.3, "r²SCAN": 109.0, "PBEsol": 66.6}, {"member": "Ge_Al, S = 1/2", "note": "never the lowest charge", "HSE06": 54.8, "DD-PBE0": 55.0, "r²SCAN": 60.0, "PBEsol": 56.3}, {"member": "H_i, S = 1/2", "note": "never the lowest charge", "HSE06": 22.4, "DD-PBE0": 22.2, "r²SCAN": 24.9, "PBEsol": 19.5}, {"member": "Hf_Al, S = 1/2", "note": "In PBEsol this coupling differs between the one k-point and a mesh by 14% of the larger.", "HSE06": 10.6, "DD-PBE0": 10.6, "r²SCAN": 12.4, "PBEsol": 10.6}, {"member": "Li_Al, S = 1", "HSE06": 45.4, "DD-PBE0": 45.1, "r²SCAN": 54.5, "PBEsol": 33.9}, {"member": "Mg_Al, S = 1/2", "HSE06": 79.1, "DD-PBE0": 78.2, "r²SCAN": 82.7, "PBEsol": 45.2}, {"member": "N_i, S = 1/2", "HSE06": 82.1, "DD-PBE0": 81.1, "r²SCAN": 97.2, "PBEsol": 65.5}, {"member": "O_N, S = 1/2", "note": "In PBEsol this coupling differs between the one k-point and a mesh by 11% of the larger.", "HSE06": 33.7, "DD-PBE0": 33.9, "r²SCAN": 36.4, "PBEsol": 35.1}, {"member": "S_N, S = 1/2", "HSE06": -3.46, "DD-PBE0": -3.44, "r²SCAN": -0.86, "PBEsol": -3.33}, {"member": "Si_Al, S = 1/2", "note": "its one k-point may be rough. In PBEsol this coupling differs between the one k-point and a mesh by 24% of the larger.", "HSE06": 12.9, "DD-PBE0": 13.1, "r²SCAN": 18.4, "PBEsol": 16.4}, {"member": "Ti_Al, S = 1/2", "note": "the PAW file's error in its metal's a is large", "HSE06": -4.96, "DD-PBE0": -4.92, "r²SCAN": -3.67, "PBEsol": -5.24}, {"member": "Zn_Al, S = 1/2", "HSE06": 75.2, "DD-PBE0": 74.3, "r²SCAN": 82.8, "PBEsol": 47.8}, {"member": "Zr_Al, S = 1/2", "note": "a small coupling of Zr is rough; the PAW file's error in its metal's a is large. In PBEsol this coupling differs between the one k-point and a mesh by 12% of the larger.", "HSE06": 12.3, "DD-PBE0": 12.3, "r²SCAN": 14.4, "PBEsol": 11.9}, {"member": "v_Al, S = 3/2", "note": "another state is close", "HSE06": 34.5, "DD-PBE0": 34.3, "r²SCAN": 41.5, "PBEsol": 28.5}, {"member": "v_N, S = 1/2", "HSE06": 22.8, "DD-PBE0": 22.8, "r²SCAN": 25.5, "PBEsol": 21.2}], "agreement": {"margin": 1.0, "all methods": {"on_each_member's_sign": {"agree": 16, "disagree": 0, "too_close_to_tell": 1}, "on_each_pair's_order": {"agree": 127, "disagree": 6, "too_close_to_tell": 3}}, "DD-PBE0 against HSE06": {"on_each_member's_sign": {"agree": 17, "disagree": 0}, "on_each_pair's_order": {"agree": 132, "disagree": 0, "too_close_to_tell": 4}, "mean_difference": -0.261, "mean_absolute_difference_as_percent_of_the_mean_size": 0.8, "mean_absolute_difference_in_changes_between_members_as_percent_of_their_mean_size": 1.2}, "r²SCAN against HSE06": {"on_each_member's_sign": {"agree": 16, "disagree": 0, "too_close_to_tell": 1}, "on_each_pair's_order": {"agree": 130, "disagree": 1, "too_close_to_tell": 5}, "mean_difference": 5.98, "mean_absolute_difference_as_percent_of_the_mean_size": 14.6, "mean_absolute_difference_in_changes_between_members_as_percent_of_their_mean_size": 13.9}, "PBEsol against HSE06": {"on_each_member's_sign": {"agree": 17, "disagree": 0}, "on_each_pair's_order": {"agree": 127, "disagree": 5, "too_close_to_tell": 4}, "mean_difference": -8.6, "mean_absolute_difference_as_percent_of_the_mean_size": 22.9, "mean_absolute_difference_in_changes_between_members_as_percent_of_their_mean_size": 34.0}}}]}